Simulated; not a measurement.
{"material": "Fm-3m ScS(100) on C2/m Al₂O₃(100)", "family": "metals on semiconductors and insulators", "design": {"substrate": "Al2O3 C2/m", "film": "ScS", "fit": 1}, "method": "One abrupt interface between two stoichiometric slabs in vacuum, at 0 K, with the film strained to the substrate. Each crystal was relaxed beforehand in r²SCAN+rVV10 in VASP. The learned potential PET-MAD ranked its faces and endings, and with D3 chose the arrangement, and but for a ferromagnet set the film's thinning and inner displacements and each slab's far face, which DFT holds as they are. r²SCAN+rVV10 in our DFT code (PAW, 480 eV, dipole correction) relaxed up to 6 Å on each side of the interface, and the same atoms of each slab alone, for up to three pairs of endings. The values are those of the pair with the highest work of separation less what its two cuts cost in the potential. Band edges are those of the unstrained bulk crystals in HSE06, plus any spin–orbit shift from r²SCAN in VASP, lined up by the atoms' potentials in each slab's middle, and followed to the interface along any field there.", "check_against_measurements": {"summary": "The barriers were compared with published measurements on 249 pairs, whatever face was measured and with a pair's two barriers related by its measured gap, and were 0.45 eV off for electrons and 0.53 for holes (root mean square), with the largest misses on wide gaps. Their differences between two substrates under one metal beat predicting none, though for electrons only narrowly without the gaps of over 5 eV, but those between two metals on one substrate didn't: they were 0.44 eV off against 0.38, though 70% of those measured at 0.2 eV or more had the right sign. The works were compared with those of 62 pairs, mostly from liquid drops on ceramics or glass and then raised by 28% (the median by which the solid metals' calculated surface energies exceed their liquids' measured surface tensions), and were 0.76 J/m² too high on average, most of all on nitrides, SiC and diamond, and their differences were worse than predicting none (1.04 against 0.54 J/m²). The dipole is unchecked. Where two metals' barriers were calculated to differ by 0.65 eV or more, the measured difference was typically a third of that, so a ranking of metals is the calculation's, and may not hold in real contacts. The 25 electron barriers that were calculated at 0.6 eV or less, with 1.5 eV or more for holes, were 0.5 eV too low on average. About a fifth of the library was added after this comparison: most of its magnets, ordered alloys and semimetals, every crystal of over 24 atoms, and those with Pr, Nd or a noble gas. Eleven electron barriers with those metals, seven of them Cr's, were then 0.77 eV off, or 0.43 without Cr on BN, which was 2.2 eV too low. Three more were stopped unfinished.", "properties": {"electron barrier": {"bar": "missed, with an error in a change of substrate of 0.63 eV, against a bar of 0.40 and 1.31 for predicting no change", "least_change_taken_as_resolved": "0.65 eV"}, "hole barrier": {"bar": "missed, with an error in a change of substrate of 0.80 eV, against a bar of 0.40 and 1.71 for predicting no change", "least_change_taken_as_resolved": "0.8 eV"}}, "failed": {"a barrier's change between two metals on one substrate": "an error of 0.44 eV, against a bar of 0.40 and 0.38 for predicting no change", "work of separation": "an error in a change of 1.04 J/m², against a bar of 0.45 and 0.54 for predicting no change"}}, "warnings": ["Nothing tests whether the two crystals would react, or whether this interface could be grown. Other faces, endings or oxygen contents can give very different values."], "caution": "Some of these results are doubtful; see the notes after them.", "substrate": {"formula": "Al2O3", "space_group": "C2/m", "lattice_lengths_A": [11.754, 2.903, 5.61], "face": "(100)", "cells_in_the_ending": 1, "outer_planes_before_relaxing": "AlO₂, Al at 0.9 Å, O₂ at 2.0 Å", "hse06_gap_eV": 6.64, "spin_orbit_coupling_included": false, "bare_ionisation_energy_eV": 7.94, "bare_electron_affinity_eV": 1.3}, "film": {"formula": "ScS", "space_group": "Fm-3m", "lattice_lengths_A": [5.205, 5.205, 5.205], "face": "(100)", "cells_in_the_ending": 1, "outer_planes_before_relaxing": "ScS, ScS at 2.6 Å", "bare_work_function_eV": 2.75}, "fit": "5 cells of ScS(100) on 4 of Al₂O₃(100), with [031] along [021], in 65.1 Å² and 210 atoms; the film is strained by −0.2% and −3.6% in the plane and +0.7% along its normal", "values": {"electron_barrier_eV": 1.3, "hole_barrier_eV": 5.34, "work_of_separation_J_per_m2": 0.38, "shortest_distance_across_A": 2.98, "interface_dipole_eV": 0.15}, "standard_errors": {}, "definitions": {"electron_barrier_eV": "The substrate's conduction edge less the Fermi level.", "hole_barrier_eV": "The Fermi level less the substrate's valence edge.", "work_of_separation_J_per_m2": "The energy to part the interface into two relaxed slabs, with the film still strained.", "shortest_distance_across_A": "The shortest distance between an atom of the substrate and one of the film.", "interface_dipole_eV": "How far joining raises the film's levels against the substrate's, from where a common vacuum level puts them."}, "search": ["the learned potential PET-MAD, with D3's dispersion, relaxed 32 placings, and has a work of separation of 0.45 J/m² for this one", "Al₂O₃ ends, before relaxing and in one cell of its face, in AlO₂, Al at 0.9 Å, O₂ at 2.0 Å", "ScS ends, before relaxing and in one cell of its face, in ScS, ScS at 2.6 Å"], "other_endings": [], "bonding": "shortest distance across 2.98 Å (Sc–O, the film's atom first); contacts within 1.17 times their covalent radii and 0.7 Å of both atoms' shortest: none", "structure": {"cell_A": [[5.806, 5.61, 0.0], [-5.806, 5.61, 0.0], [0.0, 0.0, 48.0]], "symbols": "O O Al Al O O Al Al O O O O Al Al O O Al Al O O O O Al Al O O Al Al O O O O Al Al O O Al Al O O O O Al Al O O Al Al O O O O Al Al O O Al Al O O O O Al Al O O Al Al O O O O Al Al O O Al Al O O O O Al Al O O Al Al O O O O Al Al O O Al Al O O O O Al Al O O Al Al O O O O Al Al O O Al Al O O O O Al Al O O Al Al O O O O Al Al O O Al Al O O O O Al Al O O Al Al O O O O Al Al O O Al Al O O Sc S Sc S Sc S Sc S Sc S Sc S Sc S Sc S Sc S Sc S Sc S Sc S Sc S Sc S Sc S Sc S Sc S Sc S Sc S Sc S Sc S Sc S Sc S Sc S Sc S", "substrate_atoms": 160, "positions_from_the_learned_potential_A": [[-1.45, 6.75, 6.68], [4.35, 4.31, 6.7], [2.9, 5.53, 6.94], [-1.45, 8.33, 7.52], [-2.9, 8.31, 8.53], [2.9, 5.56, 8.76], [4.35, 5.52, 9.72], [-2.9, 8.41, 10.41], [-1.45, 9.57, 10.51], [-1.45, 7.06, 10.61], [-2.9, 8.25, 12.36], [-0.0, 5.72, 12.49], [-1.45, 6.89, 12.53], [2.9, 4.16, 13.3], [-1.45, 9.72, 14.28], [-1.45, 7.02, 14.39], [-2.9, 6.97, 15.37], [4.35, 4.23, 16.14], [2.9, 5.41, 16.18], [-0.0, 8.49, 16.31], [-1.45, 9.67, 18.06], [-1.45, 7.14, 18.19], [-2.9, 8.32, 18.23], [4.35, 5.59, 19.0], [2.9, 5.54, 19.98], [2.9, 2.83, 20.09], [-1.45, 8.39, 21.07], [-2.9, 5.66, 21.84], [-1.45, 6.84, 21.88], [4.35, 4.31, 22.01], [2.91, 5.49, 23.78], [-0.0, 8.6, 23.89], [-1.45, 9.76, 23.94], [-2.92, 7.03, 24.64], [-1.45, 6.99, 25.59], [4.36, 4.27, 25.87], [-0.01, 9.84, 26.89], [-1.44, 6.99, 27.38], [-0.02, 8.23, 27.69], [0.0, 5.79, 27.61], [-4.35, 6.75, 6.68], [1.45, 4.31, 6.7], [0.0, 5.53, 6.94], [1.45, 2.72, 7.52], [0.0, 2.7, 8.53], [0.0, 5.56, 8.76], [1.45, 5.52, 9.72], [0.0, 2.8, 10.41], [1.45, 3.97, 10.51], [1.45, 1.45, 10.61], [0.0, 2.64, 12.36], [-2.9, 5.72, 12.49], [-4.35, 6.89, 12.53], [0.0, 4.16, 13.3], [1.45, 4.11, 14.28], [1.45, 1.41, 14.39], [-0.0, 1.36, 15.37], [1.45, 4.23, 16.14], [-0.0, 5.41, 16.18], [2.9, 2.88, 16.31], [1.45, 4.06, 18.06], [1.45, 1.53, 18.19], [-0.0, 2.71, 18.23], [1.45, 5.59, 19.0], [0.0, 5.54, 19.98], [-0.0, 2.83, 20.09], [1.45, 2.78, 21.07], [0.0, 0.05, 21.84], [-4.35, 6.84, 21.88], [1.45, 4.31, 22.01], [0.0, 5.48, 23.77], [2.9, 2.98, 23.9], [1.46, 4.15, 23.93], [0.0, 1.41, 24.66], [-4.36, 6.97, 25.66], [1.47, 4.24, 25.84], [2.9, 4.23, 26.85], [-4.33, 7.01, 27.48], [-2.88, 8.23, 27.67], [-2.87, 5.77, 27.7], [1.45, 6.75, 6.68], [-4.35, 4.31, 6.7], [0.0, 11.14, 6.94], [1.45, 8.33, 7.52], [0.0, 8.31, 8.53], [0.0, 11.17, 8.76], [-4.35, 5.52, 9.72], [0.0, 8.41, 10.41], [1.45, 9.57, 10.51], [1.45, 7.06, 10.61], [0.0, 8.25, 12.36], [2.9, 5.72, 12.49], [1.45, 6.89, 12.53], [-0.0, 9.77, 13.3], [1.45, 9.72, 14.28], [1.45, 7.02, 14.39], [-0.0, 6.97, 15.37], [-4.35, 4.23, 16.14], [-0.0, 11.02, 16.18], [-2.9, 2.88, 16.31], [1.45, 9.67, 18.06], [1.45, 7.14, 18.19], [-0.0, 8.32, 18.23], [-4.35, 5.59, 19.0], [-0.0, 11.15, 19.98], [-0.0, 8.44, 20.09], [1.45, 8.39, 21.07], [0.0, 5.66, 21.84], [1.45, 6.84, 21.88], [-4.35, 4.31, 22.01], [-0.0, 11.1, 23.78], [-2.9, 2.98, 23.9], [1.45, 9.76, 23.93], [0.0, 7.03, 24.62], [1.45, 7.0, 25.6], [-4.38, 4.25, 25.86], [-2.91, 4.21, 26.8], [1.44, 7.02, 27.39], [2.89, 8.26, 27.66], [2.88, 5.81, 27.72], [4.35, 6.75, 6.68], [-1.45, 4.31, 6.7], [-2.9, 5.53, 6.94], [-1.45, 2.72, 7.52], [2.9, 8.31, 8.53], [-2.9, 5.56, 8.76], [-1.45, 5.52, 9.72], [2.9, 8.41, 10.41], [-1.45, 3.97, 10.51], [-1.45, 1.45, 10.61], [2.9, 8.25, 12.36], [-0.0, 0.11, 12.49], [4.35, 6.89, 12.53], [-2.9, 4.16, 13.3], [-1.45, 4.11, 14.28], [-1.45, 1.41, 14.39], [2.9, 6.97, 15.37], [-1.45, 4.23, 16.14], [-2.9, 5.41, 16.18], [-0.0, 2.88, 16.31], [-1.45, 4.06, 18.06], [-1.45, 1.53, 18.19], [2.9, 8.32, 18.23], [-1.45, 5.59, 19.0], [-2.9, 5.54, 19.98], [-2.9, 2.83, 20.09], [-1.45, 2.78, 21.07], [2.9, 5.66, 21.84], [4.35, 6.84, 21.88], [-1.45, 4.31, 22.01], [-2.91, 5.48, 23.78], [0.01, 2.97, 23.9], [-1.45, 4.14, 23.92], [2.92, 7.02, 24.65], [4.37, 6.98, 25.66], [-1.45, 4.23, 25.82], [0.01, 4.21, 26.8], [-1.46, 1.43, 27.48], [0.03, 2.65, 27.68], [-0.01, 0.17, 27.86], [2.22, 6.8, 40.98], [3.38, 4.56, 41.32], [3.38, 4.56, 38.62], [2.22, 6.8, 38.51], [2.22, 6.81, 35.96], [3.38, 4.56, 35.96], [3.37, 4.55, 33.32], [2.22, 6.8, 33.42], [2.22, 6.78, 30.97], [3.38, 4.54, 30.65], [5.7, 5.68, 40.98], [1.05, 9.05, 41.32], [1.06, 9.05, 38.62], [5.7, 5.68, 38.51], [5.7, 5.69, 35.96], [1.06, 9.05, 35.96], [1.06, 9.04, 33.31], [5.7, 5.68, 33.34], [5.71, 5.66, 30.79], [1.08, 9.03, 30.64], [1.05, 3.44, 40.98], [-3.59, 6.8, 41.32], [-3.59, 6.8, 38.62], [1.05, 3.44, 38.51], [1.06, 3.44, 35.96], [-3.59, 6.81, 35.96], [-3.58, 6.81, 33.3], [1.05, 3.43, 33.4], [1.03, 3.45, 30.93], [-3.6, 6.83, 30.61], [-1.27, 7.92, 40.98], [-0.11, 5.68, 41.32], [-0.1, 5.68, 38.62], [-1.27, 7.92, 38.51], [-1.27, 7.93, 35.96], [-0.1, 5.69, 35.96], [-0.1, 5.68, 33.31], [-1.26, 7.93, 33.42], [-1.25, 7.94, 30.96], [-0.11, 5.7, 30.64], [-2.43, 4.56, 40.98], [-1.27, 2.31, 41.32], [-1.27, 2.32, 38.62], [-2.43, 4.56, 38.51], [-2.43, 4.56, 35.96], [-1.27, 2.32, 35.96], [-1.27, 2.32, 33.3], [-2.43, 4.56, 33.4], [-2.42, 4.58, 30.93], [-1.28, 2.3, 30.61]], "relaxed_positions_A": [[-1.45, 6.75, 6.68], [4.35, 4.31, 6.7], [2.9, 5.53, 6.94], [-1.45, 8.33, 7.52], [-2.9, 8.31, 8.53], [2.9, 5.56, 8.76], [4.35, 5.52, 9.72], [-2.9, 8.41, 10.41], [-1.45, 9.57, 10.51], [-1.45, 7.06, 10.61], [-2.9, 8.25, 12.36], [0.0, 5.72, 12.49], [-1.45, 6.89, 12.53], [2.9, 4.16, 13.3], [-1.45, 9.72, 14.28], [-1.45, 7.02, 14.39], [-2.9, 6.97, 15.37], [4.35, 4.23, 16.14], [2.9, 5.41, 16.18], [0.0, 8.49, 16.31], [-1.45, 9.67, 18.06], [-1.45, 7.14, 18.19], [-2.9, 8.32, 18.23], [4.35, 5.59, 19.0], [2.9, 5.54, 19.98], [2.9, 2.83, 20.09], [-1.45, 8.39, 21.07], [-2.9, 5.66, 21.84], [-1.45, 6.84, 21.88], [4.35, 4.31, 22.01], [2.91, 5.49, 23.77], [-0.0, 8.59, 23.88], [-1.45, 9.76, 23.96], [-2.92, 7.03, 24.66], [-1.46, 6.99, 25.6], [4.36, 4.26, 25.86], [-0.01, 9.84, 26.89], [-1.45, 6.99, 27.41], [-0.03, 8.23, 27.66], [0.0, 5.79, 27.59], [-4.35, 6.75, 6.68], [1.45, 4.31, 6.7], [0.0, 5.53, 6.94], [1.45, 2.72, 7.52], [0.0, 2.7, 8.53], [0.0, 5.56, 8.76], [1.45, 5.52, 9.72], [0.0, 2.8, 10.41], [1.45, 3.97, 10.51], [1.45, 1.45, 10.61], [0.0, 2.64, 12.36], [-2.9, 5.72, 12.49], [-4.35, 6.89, 12.53], [0.0, 4.16, 13.3], [1.45, 4.11, 14.28], [1.45, 1.41, 14.39], [0.0, 1.36, 15.37], [1.45, 4.23, 16.14], [0.0, 5.41, 16.18], [2.9, 2.88, 16.31], [1.45, 4.06, 18.06], [1.45, 1.53, 18.19], [0.0, 2.71, 18.23], [1.45, 5.59, 19.0], [0.0, 5.54, 19.98], [0.0, 2.83, 20.09], [1.45, 2.78, 21.07], [0.0, 0.05, 21.84], [-4.35, 6.84, 21.88], [1.45, 4.31, 22.01], [0.0, 5.48, 23.76], [2.9, 2.97, 23.88], [1.46, 4.14, 23.95], [0.0, 1.41, 24.69], [-4.36, 6.97, 25.67], [1.47, 4.23, 25.83], [2.91, 4.23, 26.86], [-4.33, 7.01, 27.51], [-2.88, 8.24, 27.66], [-2.87, 5.76, 27.68], [1.45, 6.75, 6.68], [-4.35, 4.31, 6.7], [0.0, 11.14, 6.94], [1.45, 8.33, 7.52], [0.0, 8.31, 8.53], [0.0, 11.17, 8.76], [-4.35, 5.52, 9.72], [0.0, 8.41, 10.41], [1.45, 9.57, 10.51], [1.45, 7.06, 10.61], [0.0, 8.25, 12.36], [2.9, 5.72, 12.49], [1.45, 6.89, 12.53], [0.0, 9.77, 13.3], [1.45, 9.72, 14.28], [1.45, 7.02, 14.39], [0.0, 6.97, 15.37], [-4.35, 4.23, 16.14], [0.0, 11.02, 16.18], [-2.9, 2.88, 16.31], [1.45, 9.67, 18.06], [1.45, 7.14, 18.19], [0.0, 8.32, 18.23], [-4.35, 5.59, 19.0], [0.0, 11.15, 19.98], [0.0, 8.44, 20.09], [1.45, 8.39, 21.07], [0.0, 5.66, 21.84], [1.45, 6.84, 21.88], [-4.35, 4.31, 22.01], [-0.0, 11.1, 23.77], [-2.9, 2.97, 23.89], [1.45, 9.75, 23.96], [-0.0, 7.03, 24.64], [1.45, 7.0, 25.6], [-4.38, 4.25, 25.85], [-2.91, 4.21, 26.82], [1.43, 7.02, 27.41], [2.88, 8.26, 27.65], [2.88, 5.82, 27.7], [4.35, 6.75, 6.68], [-1.45, 4.31, 6.7], [-2.9, 5.53, 6.94], [-1.45, 2.72, 7.52], [2.9, 8.31, 8.53], [-2.9, 5.56, 8.76], [-1.45, 5.52, 9.72], [2.9, 8.41, 10.41], [-1.45, 3.97, 10.51], [-1.45, 1.45, 10.61], [2.9, 8.25, 12.36], [0.0, 0.11, 12.49], [4.35, 6.89, 12.53], [-2.9, 4.16, 13.3], [-1.45, 4.11, 14.28], [-1.45, 1.41, 14.39], [2.9, 6.97, 15.37], [-1.45, 4.23, 16.14], [-2.9, 5.41, 16.18], [0.0, 2.88, 16.31], [-1.45, 4.06, 18.06], [-1.45, 1.53, 18.19], [2.9, 8.32, 18.23], [-1.45, 5.59, 19.0], [-2.9, 5.54, 19.98], [-2.9, 2.83, 20.09], [-1.45, 2.78, 21.07], [2.9, 5.66, 21.84], [4.35, 6.84, 21.88], [-1.45, 4.31, 22.01], [-2.91, 5.48, 23.77], [0.01, 2.96, 23.89], [-1.45, 4.14, 23.94], [2.92, 7.02, 24.67], [4.36, 6.98, 25.68], [-1.45, 4.22, 25.82], [0.01, 4.21, 26.8], [-1.46, 1.43, 27.52], [0.03, 2.65, 27.67], [-0.01, 0.17, 27.82], [2.21, 6.79, 40.98], [3.37, 4.55, 41.32], [3.37, 4.55, 38.61], [2.21, 6.79, 38.51], [2.21, 6.8, 35.96], [3.37, 4.55, 35.96], [3.37, 4.54, 33.29], [2.21, 6.79, 33.4], [2.23, 6.77, 30.93], [3.37, 4.53, 30.64], [5.69, 5.67, 40.98], [1.05, 9.03, 41.32], [1.05, 9.04, 38.61], [5.69, 5.67, 38.51], [5.69, 5.67, 35.96], [1.05, 9.04, 35.96], [1.05, 9.03, 33.28], [5.7, 5.67, 33.34], [5.7, 5.65, 30.79], [1.08, 9.03, 30.62], [1.05, 3.42, 40.98], [-3.6, 6.79, 41.32], [-3.6, 6.79, 38.61], [1.05, 3.42, 38.51], [1.05, 3.43, 35.96], [-3.59, 6.8, 35.96], [-3.59, 6.8, 33.26], [1.05, 3.43, 33.39], [1.03, 3.44, 30.89], [-3.6, 6.82, 30.58], [-1.28, 7.91, 40.98], [-0.11, 5.67, 41.32], [-0.11, 5.67, 38.61], [-1.27, 7.91, 38.51], [-1.27, 7.92, 35.96], [-0.11, 5.67, 35.96], [-0.11, 5.68, 33.28], [-1.27, 7.92, 33.4], [-1.25, 7.94, 30.92], [-0.11, 5.69, 30.64], [-2.44, 4.55, 40.98], [-1.27, 2.3, 41.32], [-1.27, 2.3, 38.61], [-2.44, 4.55, 38.51], [-2.43, 4.55, 35.96], [-1.27, 2.31, 35.96], [-1.27, 2.31, 33.26], [-2.43, 4.55, 33.37], [-2.43, 4.57, 30.87], [-1.28, 2.29, 30.57]], "largest_force_eV_per_A": 0.061}, "notes_on_the_results": {"known_limit": "Against measurements of liquid metals on crystals with a gap, this method's works of separation did worse than predicting no change. They are those of ideal, clean faces, and can be many times the measured ones, above all on diamond, SiC and nitrides. Our DFT code often warns that a k-mesh, which is shifted off Γ, lacks the crystal's symmetry. For 107 bulk crystals with that warning, the HSE06 gaps were within 0.1 eV of VASP's. Its effect on the slabs is untested. "}, "run_times": ["structure search with the learned potential PET-MAD and D3 (210 atoms): 411 s on 16 vCPUs (Intel Xeon).", "r²SCAN+rVV10 potentials and edges of a bulk crystal in our DFT code (10 atoms): 5 s on 16 vCPUs (Intel Xeon).", "HSE06 band edges of a bulk crystal in our DFT code (10 atoms): 27 s on 16 vCPUs (Intel Xeon).", "r²SCAN+rVV10 relaxation of a slab in our DFT code, 3 runs (50 to 210 atoms): 24 to 427 s each on 16 vCPUs (AMD EPYC).", "r²SCAN+rVV10 single point of a slab in our DFT code, 3 runs (50 to 210 atoms): 17 to 293 s each on 16 vCPUs (AMD EPYC)."]}